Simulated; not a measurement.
{"series": "On bare MgO(100), one Mg atom takes 2 Cl and then 1 of a neutral base", "what_changes": "the ligand", "about": "These values are gathered from the members' own records, and the series may have further members that aren't given here. A pair of members is compared in the methods that have both. The methods disagree on it if two put it in opposite orders, each by more than any stated margin, and it's otherwise too close to tell if one is within that margin. Signs are counted likewise. A percentage is null where the mean size is within the margin. Agreement between methods doesn't show that they're right.", "quantities": [{"quantity": "the energy to take up the last ligand, in eV", "methods_and_checks": ["A model of a step in thermal atomic layer etching. Materials and reagents are varied systematically, so this pair needn't be a known or workable etch. Each value is the energy of its equation's right side less the left, so a large positive one is a very unfavourable step. What isn't in square brackets is a gas. Each gas is the one written molecule, though some would condense or form dimers, as those of Al and Ga do strongly. Plane-wave PAW DFT, with no zero-point terms. Learned potentials proposed the structures, r²SCAN+rVV10 converged them, and any other method is a single point on those. RPBE has no dispersion term, so can put a state that dispersion binds, as it does a large adsorbed molecule, far too high. This sort of step hasn't been checked against measurements on surfaces. With two or more ligands on the atom, one search alone can miss a far lower form. "], "members": [{"member": "CH₃CN", "note": "[Mg with 2 Cl, 2 H] + CH₃CN → [Mg with 2 Cl and 1 CH₃CN, 2 H]. By DFT, the surface with 2 Cl and 1 CH₃CN on its Mg atom and 2 H on its O atoms is metastable by about 0.6 eV.", "r²SCAN+rVV10": -0.67, "HSE06-D3(BJ)": -0.65, "rev-vdW-DF2": -0.57, "RPBE": -0.12, "ωB97M-V": -0.64}, {"member": "CO", "note": "[Mg with 2 Cl, 2 H] + CO → [Mg with 2 Cl and 1 CO, 2 H]. By DFT, the surface with 2 Cl and 1 CO on its Mg atom and 2 H on its O atoms is metastable by about 0.8 eV.", "r²SCAN+rVV10": 0.13, "HSE06-D3(BJ)": 0.19, "rev-vdW-DF2": 0.16, "RPBE": 0.41, "ωB97M-V": 0.18}, {"member": "DME", "note": "[Mg with 2 Cl, 2 H] + DME → [Mg with 2 Cl and 1 DME, 2 H]. DME is 1,2-dimethoxyethane. By a learned potential, the surface with 2 Cl and 1 DME on its Mg atom and 2 H on its O atoms is metastable by about 0.5 eV.", "r²SCAN+rVV10": -1.31, "HSE06-D3(BJ)": -1.33, "rev-vdW-DF2": -1.08, "RPBE": 0.19, "ωB97M-V": -1.38}, {"member": "NH₃", "note": "[Mg with 2 Cl, 2 H] + NH₃ → [Mg with 2 Cl and 1 NH₃, 2 H]. By a learned potential, the surface with 2 Cl and 1 NH₃ on its Mg atom and 2 H on its O atoms is metastable by about 0.5 eV.", "r²SCAN+rVV10": -0.86, "HSE06-D3(BJ)": -0.85, "rev-vdW-DF2": -0.74, "RPBE": -0.33, "ωB97M-V": -0.85}, {"member": "NMe₃", "note": "[Mg with 2 Cl, 2 H] + NMe₃ → [Mg with 2 Cl and 1 NMe₃, 2 H]. NMe₃ is trimethylamine. By a learned potential, the surface with 2 Cl and 1 NMe₃ on its Mg atom and 2 H on its O atoms is metastable by about 0.5 eV.", "r²SCAN+rVV10": -0.8, "HSE06-D3(BJ)": -0.85, "rev-vdW-DF2": -0.68, "RPBE": 0.14, "ωB97M-V": -0.84}, {"member": "N₂H₄", "note": "[Mg with 2 Cl, 2 H] + N₂H₄ → [Mg with 2 Cl and 1 N₂H₄, 2 H]. With 2 Cl and 1 N₂H₄, the Mg atom has moved 2.4 Å from its site, and is already partly removed. By a learned potential, the surface with 2 Cl and 1 N₂H₄ on its Mg atom and 2 H on its O atoms is metastable by about 0.7 eV.", "r²SCAN+rVV10": -1.16, "HSE06-D3(BJ)": -1.02, "rev-vdW-DF2": -1.03, "RPBE": -0.42, "ωB97M-V": -1.14}, {"member": "PEt₃", "note": "[Mg with 2 Cl, 2 H] + PEt₃ → [Mg with 2 Cl and 1 PEt₃, 2 H]. PEt₃ is triethylphosphine. By a learned potential, the surface with 2 Cl and 1 PEt₃ on its Mg atom and 2 H on its O atoms is metastable by about 0.4 eV.", "r²SCAN+rVV10": -1.12, "HSE06-D3(BJ)": -1.43, "rev-vdW-DF2": -0.93, "RPBE": 0.28, "ωB97M-V": -1.18}, {"member": "PMe₃", "note": "[Mg with 2 Cl, 2 H] + PMe₃ → [Mg with 2 Cl and 1 PMe₃, 2 H]. PMe₃ is trimethylphosphine. By a learned potential, the surface with 2 Cl and 1 PMe₃ on its Mg atom and 2 H on its O atoms is metastable by about 0.4 eV.", "r²SCAN+rVV10": -0.89, "HSE06-D3(BJ)": -1.1, "rev-vdW-DF2": -0.74, "RPBE": 0.1, "ωB97M-V": -0.91}, {"member": "THF", "note": "[Mg with 2 Cl, 2 H] + THF → [Mg with 2 Cl and 1 THF, 2 H]. THF is tetrahydrofuran.", "r²SCAN+rVV10": -1.19, "HSE06-D3(BJ)": -1.2, "rev-vdW-DF2": -1.01, "RPBE": -0.08, "ωB97M-V": -1.23}, {"member": "TMEDA", "note": "[Mg with 2 Cl, 2 H] + TMEDA → [Mg with 2 Cl and 1 TMEDA, 2 H]. TMEDA is tetramethylethylenediamine. By a learned potential, the surface with 2 Cl and 1 TMEDA on its Mg atom and 2 H on its O atoms is metastable by about 0.5 eV.", "r²SCAN+rVV10": -1.39, "HSE06-D3(BJ)": -1.54, "rev-vdW-DF2": -1.16, "RPBE": 0.36, "ωB97M-V": -1.51}, {"member": "en", "note": "[Mg with 2 Cl, 2 H] + en → [Mg with 2 Cl and 1 en, 2 H]. en is ethylenediamine. By a learned potential, the surface with 2 Cl and 1 en on its Mg atom and 2 H on its O atoms is metastable by about 0.6 eV.", "r²SCAN+rVV10": -1.59, "HSE06-D3(BJ)": -1.67, "rev-vdW-DF2": -1.4, "RPBE": -0.44, "ωB97M-V": -1.62}], "agreement": {"margin": 0.03, "all methods but RPBE": {"on_each_member's_sign": {"agree": 11, "disagree": 0}, "on_each_pair's_order": {"agree": 48, "disagree": 4, "too_close_to_tell": 3}}, "all methods": {"on_each_member's_sign": {"agree": 6, "disagree": 5}, "on_each_pair's_order": {"agree": 25, "disagree": 28, "too_close_to_tell": 2}}, "HSE06-D3(BJ) against r²SCAN+rVV10": {"on_each_member's_sign": {"agree": 11, "disagree": 0}, "on_each_pair's_order": {"agree": 48, "disagree": 4, "too_close_to_tell": 3}, "mean_difference": -0.0545, "mean_absolute_difference_as_percent_of_the_mean_size": 9.5, "mean_absolute_difference_in_changes_between_members_as_percent_of_their_mean_size": 29.1}, "rev-vdW-DF2 against r²SCAN+rVV10": {"on_each_member's_sign": {"agree": 11, "disagree": 0}, "on_each_pair's_order": {"agree": 53, "disagree": 0, "too_close_to_tell": 2}, "mean_difference": 0.152, "mean_absolute_difference_as_percent_of_the_mean_size": 15.0, "mean_absolute_difference_in_changes_between_members_as_percent_of_their_mean_size": 13.8}, "ωB97M-V against r²SCAN+rVV10": {"on_each_member's_sign": {"agree": 11, "disagree": 0}, "on_each_pair's_order": {"agree": 51, "disagree": 1, "too_close_to_tell": 3}, "mean_difference": -0.0245, "mean_absolute_difference_as_percent_of_the_mean_size": 4.4, "mean_absolute_difference_in_changes_between_members_as_percent_of_their_mean_size": 11.5}, "RPBE against r²SCAN+rVV10": {"on_each_member's_sign": {"agree": 6, "disagree": 5}, "on_each_pair's_order": {"agree": 30, "disagree": 22, "too_close_to_tell": 3}, "mean_difference": 0.995, "mean_absolute_difference_as_percent_of_the_mean_size": 98.5, "mean_absolute_difference_in_changes_between_members_as_percent_of_their_mean_size": 106.0}}}, {"quantity": "the energy for the atom to leave with its ligands, in eV", "methods_and_checks": ["A model of a step in thermal atomic layer etching. Materials and reagents are varied systematically, so this pair needn't be a known or workable etch. Each value is the energy of its equation's right side less the left, so a large positive one is a very unfavourable step. What isn't in square brackets is a gas. Each gas is the one written molecule, though some would condense or form dimers, as those of Al and Ga do strongly. Plane-wave PAW DFT, with no zero-point terms. Learned potentials proposed the structures, r²SCAN+rVV10 converged them, and any other method is a single point on those. RPBE has no dispersion term, so can put a state that dispersion binds, as it does a large adsorbed molecule, far too high. This sort of step hasn't been checked against measurements on surfaces. With two or more ligands on the atom, one search alone can miss a far lower form. "], "members": [{"member": "CH₃CN", "note": "[Mg with 2 Cl and 1 CH₃CN, 2 H] → [vacancy, 2 H] + MgCl₂(CH₃CN). By DFT, the surface with 2 Cl and 1 CH₃CN on its Mg atom and 2 H on its O atoms is metastable by about 0.6 eV.", "r²SCAN+rVV10": 2.97, "HSE06-D3(BJ)": 3.39, "rev-vdW-DF2": 2.56, "RPBE": 1.39, "ωB97M-V": 2.9}, {"member": "CO", "note": "[Mg with 2 Cl and 1 CO, 2 H] → [vacancy, 2 H] + MgCl₂(CO). By DFT, the surface with 2 Cl and 1 CO on its Mg atom and 2 H on its O atoms is metastable by about 0.8 eV.", "r²SCAN+rVV10": 2.83, "HSE06-D3(BJ)": 3.2, "rev-vdW-DF2": 2.44, "RPBE": 1.42, "ωB97M-V": 2.76}, {"member": "DME", "note": "[Mg with 2 Cl and 1 DME, 2 H] → [vacancy, 2 H] + MgCl₂(DME). By a learned potential, the surface with 2 Cl and 1 DME on its Mg atom and 2 H on its O atoms is metastable by about 0.5 eV.", "r²SCAN+rVV10": 2.84, "HSE06-D3(BJ)": 3.37, "rev-vdW-DF2": 2.41, "RPBE": 0.73, "ωB97M-V": 2.83}, {"member": "NH₃", "note": "[Mg with 2 Cl and 1 NH₃, 2 H] → [vacancy, 2 H] + MgCl₂(NH₃). By a learned potential, the surface with 2 Cl and 1 NH₃ on its Mg atom and 2 H on its O atoms is metastable by about 0.5 eV.", "r²SCAN+rVV10": 2.98, "HSE06-D3(BJ)": 3.4, "rev-vdW-DF2": 2.56, "RPBE": 1.43, "ωB97M-V": 2.91}, {"member": "NMe₃", "note": "[Mg with 2 Cl and 1 NMe₃, 2 H] → [vacancy, 2 H] + MgCl₂(NMe₃). By a learned potential, the surface with 2 Cl and 1 NMe₃ on its Mg atom and 2 H on its O atoms is metastable by about 0.5 eV.", "r²SCAN+rVV10": 2.82, "HSE06-D3(BJ)": 3.31, "rev-vdW-DF2": 2.42, "RPBE": 1.03, "ωB97M-V": 2.78}, {"member": "N₂H₄", "note": "[Mg with 2 Cl and 1 N₂H₄, 2 H] → [vacancy, 2 H] + MgCl₂(N₂H₄). With 2 Cl and 1 N₂H₄, the Mg atom has moved 2.4 Å from its site, and is already partly removed. By a learned potential, the surface with 2 Cl and 1 N₂H₄ on its Mg atom and 2 H on its O atoms is metastable by about 0.7 eV.", "r²SCAN+rVV10": 3.2, "HSE06-D3(BJ)": 3.5, "rev-vdW-DF2": 2.78, "RPBE": 1.51, "ωB97M-V": 3.14}, {"member": "PEt₃", "note": "[Mg with 2 Cl and 1 PEt₃, 2 H] → [vacancy, 2 H] + MgCl₂(PEt₃). By a learned potential, the surface with 2 Cl and 1 PEt₃ on its Mg atom and 2 H on its O atoms is metastable by about 0.4 eV.", "r²SCAN+rVV10": 3.26, "HSE06-D3(BJ)": 3.92, "rev-vdW-DF2": 2.79, "RPBE": 0.92, "ωB97M-V": 3.3}, {"member": "PMe₃", "note": "[Mg with 2 Cl and 1 PMe₃, 2 H] → [vacancy, 2 H] + MgCl₂(PMe₃). By a learned potential, the surface with 2 Cl and 1 PMe₃ on its Mg atom and 2 H on its O atoms is metastable by about 0.4 eV.", "r²SCAN+rVV10": 3.13, "HSE06-D3(BJ)": 3.72, "rev-vdW-DF2": 2.7, "RPBE": 1.16, "ωB97M-V": 3.15}, {"member": "THF", "note": "[Mg with 2 Cl and 1 THF, 2 H] → [vacancy, 2 H] + MgCl₂(THF).", "r²SCAN+rVV10": 3.27, "HSE06-D3(BJ)": 3.72, "rev-vdW-DF2": 2.81, "RPBE": 1.28, "ωB97M-V": 3.23}, {"member": "TMEDA", "note": "[Mg with 2 Cl and 1 TMEDA, 2 H] → [vacancy, 2 H] + MgCl₂(TMEDA). By a learned potential, the surface with 2 Cl and 1 TMEDA on its Mg atom and 2 H on its O atoms is metastable by about 0.5 eV.", "r²SCAN+rVV10": 2.42, "HSE06-D3(BJ)": 3.01, "rev-vdW-DF2": 2.0, "RPBE": 0.13, "ωB97M-V": 2.45}, {"member": "en", "note": "[Mg with 2 Cl and 1 en, 2 H] → [vacancy, 2 H] + MgCl₂(en). By a learned potential, the surface with 2 Cl and 1 en on its Mg atom and 2 H on its O atoms is metastable by about 0.6 eV.", "r²SCAN+rVV10": 2.71, "HSE06-D3(BJ)": 3.23, "rev-vdW-DF2": 2.31, "RPBE": 0.82, "ωB97M-V": 2.69}], "agreement": {"margin": 0.03, "all methods but RPBE": {"on_each_member's_sign": {"agree": 11, "disagree": 0}, "on_each_pair's_order": {"agree": 43, "disagree": 1, "too_close_to_tell": 11}}, "all methods": {"on_each_member's_sign": {"agree": 11, "disagree": 0}, "on_each_pair's_order": {"agree": 29, "disagree": 19, "too_close_to_tell": 7}}, "HSE06-D3(BJ) against r²SCAN+rVV10": {"on_each_member's_sign": {"agree": 11, "disagree": 0}, "on_each_pair's_order": {"agree": 45, "disagree": 1, "too_close_to_tell": 9}, "mean_difference": 0.485, "mean_absolute_difference_as_percent_of_the_mean_size": 16.5, "mean_absolute_difference_in_changes_between_members_as_percent_of_their_mean_size": 41.8}, "rev-vdW-DF2 against r²SCAN+rVV10": {"on_each_member's_sign": {"agree": 11, "disagree": 0}, "on_each_pair's_order": {"agree": 48, "disagree": 0, "too_close_to_tell": 7}, "mean_difference": -0.423, "mean_absolute_difference_as_percent_of_the_mean_size": 14.3, "mean_absolute_difference_in_changes_between_members_as_percent_of_their_mean_size": 9.2}, "ωB97M-V against r²SCAN+rVV10": {"on_each_member's_sign": {"agree": 11, "disagree": 0}, "on_each_pair's_order": {"agree": 49, "disagree": 0, "too_close_to_tell": 6}, "mean_difference": -0.0264, "mean_absolute_difference_as_percent_of_the_mean_size": 1.4, "mean_absolute_difference_in_changes_between_members_as_percent_of_their_mean_size": 16.1}, "RPBE against r²SCAN+rVV10": {"on_each_member's_sign": {"agree": 11, "disagree": 0}, "on_each_pair's_order": {"agree": 34, "disagree": 14, "too_close_to_tell": 7}, "mean_difference": -1.87, "mean_absolute_difference_as_percent_of_the_mean_size": 63.6, "mean_absolute_difference_in_changes_between_members_as_percent_of_their_mean_size": 119.8}}}, {"quantity": "the energy of the whole removal from this site, in eV", "methods_and_checks": ["A model of a step in thermal atomic layer etching. Materials and reagents are varied systematically, so this pair needn't be a known or workable etch. Each value is the energy of its equation's right side less the left, so a large positive one is a very unfavourable step. What isn't in square brackets is a gas. Each gas is the one written molecule, though some would condense or form dimers, as those of Al and Ga do strongly. Plane-wave PAW DFT, with no zero-point terms. Learned potentials proposed the structures, r²SCAN+rVV10 converged them, and any other method is a single point on those. RPBE has no dispersion term, so can put a state that dispersion binds, as it does a large adsorbed molecule, far too high. This sort of step hasn't been checked against measurements on surfaces. With two or more ligands on the atom, one search alone can miss a far lower form. "], "members": [{"member": "CH₃CN", "note": "[surface] + 2 HCl + CH₃CN → [vacancy, 2 H] + MgCl₂(CH₃CN).", "r²SCAN+rVV10": -0.08, "HSE06-D3(BJ)": 0.18, "rev-vdW-DF2": 0.01, "RPBE": -0.08, "ωB97M-V": 0.0}, {"member": "CO", "note": "[surface] + 2 HCl + CO → [vacancy, 2 H] + MgCl₂(CO).", "r²SCAN+rVV10": 0.58, "HSE06-D3(BJ)": 0.83, "rev-vdW-DF2": 0.62, "RPBE": 0.48, "ωB97M-V": 0.68}, {"member": "DME", "note": "[surface] + 2 HCl + DME → [vacancy, 2 H] + MgCl₂(DME).", "r²SCAN+rVV10": -0.84, "HSE06-D3(BJ)": -0.52, "rev-vdW-DF2": -0.65, "RPBE": -0.42, "ωB97M-V": -0.8}, {"member": "NH₃", "note": "[surface] + 2 HCl + NH₃ → [vacancy, 2 H] + MgCl₂(NH₃).", "r²SCAN+rVV10": -0.26, "HSE06-D3(BJ)": -0.01, "rev-vdW-DF2": -0.16, "RPBE": -0.24, "ωB97M-V": -0.19}, {"member": "NMe₃", "note": "[surface] + 2 HCl + NMe₃ → [vacancy, 2 H] + MgCl₂(NMe₃).", "r²SCAN+rVV10": -0.35, "HSE06-D3(BJ)": -0.11, "rev-vdW-DF2": -0.24, "RPBE": -0.17, "ωB97M-V": -0.31}, {"member": "N₂H₄", "note": "[surface] + 2 HCl + N₂H₄ → [vacancy, 2 H] + MgCl₂(N₂H₄).", "r²SCAN+rVV10": -0.34, "HSE06-D3(BJ)": -0.08, "rev-vdW-DF2": -0.23, "RPBE": -0.26, "ωB97M-V": -0.26}, {"member": "PEt₃", "note": "[surface] + 2 HCl + PEt₃ → [vacancy, 2 H] + MgCl₂(PEt₃).", "r²SCAN+rVV10": -0.24, "HSE06-D3(BJ)": -0.07, "rev-vdW-DF2": -0.13, "RPBE": -0.14, "ωB97M-V": -0.13}, {"member": "PMe₃", "note": "[surface] + 2 HCl + PMe₃ → [vacancy, 2 H] + MgCl₂(PMe₃).", "r²SCAN+rVV10": -0.13, "HSE06-D3(BJ)": 0.06, "rev-vdW-DF2": -0.02, "RPBE": -0.08, "ωB97M-V": -0.01}, {"member": "THF", "note": "[surface] + 2 HCl + THF → [vacancy, 2 H] + MgCl₂(THF).", "r²SCAN+rVV10": -0.29, "HSE06-D3(BJ)": -0.03, "rev-vdW-DF2": -0.19, "RPBE": -0.15, "ωB97M-V": -0.25}, {"member": "TMEDA", "note": "[surface] + 2 HCl + TMEDA → [vacancy, 2 H] + MgCl₂(TMEDA).", "r²SCAN+rVV10": -1.34, "HSE06-D3(BJ)": -1.09, "rev-vdW-DF2": -1.14, "RPBE": -0.86, "ωB97M-V": -1.32}, {"member": "en", "note": "[surface] + 2 HCl + en → [vacancy, 2 H] + MgCl₂(en).", "r²SCAN+rVV10": -1.26, "HSE06-D3(BJ)": -0.99, "rev-vdW-DF2": -1.07, "RPBE": -0.97, "ωB97M-V": -1.18}], "agreement": {"margin": 0.03, "all methods but RPBE": {"on_each_member's_sign": {"agree": 7, "disagree": 2, "too_close_to_tell": 2}, "on_each_pair's_order": {"agree": 48, "disagree": 2, "too_close_to_tell": 5}}, "all methods": {"on_each_member's_sign": {"agree": 7, "disagree": 2, "too_close_to_tell": 2}, "on_each_pair's_order": {"agree": 43, "disagree": 6, "too_close_to_tell": 6}}, "HSE06-D3(BJ) against r²SCAN+rVV10": {"on_each_member's_sign": {"agree": 7, "disagree": 2, "too_close_to_tell": 2}, "on_each_pair's_order": {"agree": 50, "disagree": 1, "too_close_to_tell": 4}, "mean_difference": 0.247, "mean_absolute_difference_as_percent_of_the_mean_size": 47.6, "mean_absolute_difference_in_changes_between_members_as_percent_of_their_mean_size": 6.9}, "rev-vdW-DF2 against r²SCAN+rVV10": {"on_each_member's_sign": {"agree": 9, "disagree": 0, "too_close_to_tell": 2}, "on_each_pair's_order": {"agree": 51, "disagree": 0, "too_close_to_tell": 4}, "mean_difference": 0.123, "mean_absolute_difference_as_percent_of_the_mean_size": 23.6, "mean_absolute_difference_in_changes_between_members_as_percent_of_their_mean_size": 8.9}, "ωB97M-V against r²SCAN+rVV10": {"on_each_member's_sign": {"agree": 9, "disagree": 0, "too_close_to_tell": 2}, "on_each_pair's_order": {"agree": 50, "disagree": 0, "too_close_to_tell": 5}, "mean_difference": 0.0709, "mean_absolute_difference_as_percent_of_the_mean_size": 13.7, "mean_absolute_difference_in_changes_between_members_as_percent_of_their_mean_size": 6.3}, "RPBE against r²SCAN+rVV10": {"on_each_member's_sign": {"agree": 11, "disagree": 0}, "on_each_pair's_order": {"agree": 45, "disagree": 2, "too_close_to_tell": 8}, "mean_difference": 0.151, "mean_absolute_difference_as_percent_of_the_mean_size": 32.6, "mean_absolute_difference_in_changes_between_members_as_percent_of_their_mean_size": 34.1}}}, {"quantity": "the energy of the whole removal from the bulk crystal, in eV", "methods_and_checks": ["A model of a step in thermal atomic layer etching. Materials and reagents are varied systematically, so this pair needn't be a known or workable etch. Each value is the energy of its equation's right side less the left, so a large positive one is a very unfavourable step. What isn't in square brackets is a gas. Each gas is the one written molecule, though some would condense or form dimers, as those of Al and Ga do strongly. Plane-wave PAW DFT, with no zero-point terms. Learned potentials proposed the structures, r²SCAN+rVV10 converged them, and any other method is a single point on those. RPBE has no dispersion term, so can put a state that dispersion binds, as it does a large adsorbed molecule, far too high. This sort of step hasn't been checked against measurements on surfaces. With two or more ligands on the atom, one search alone can miss a far lower form. "], "members": [{"member": "CH₃CN", "note": "[Mg's share of the crystal] + 2 HCl + CH₃CN → MgCl₂(CH₃CN) + H₂O.", "r²SCAN+rVV10": 0.37, "HSE06-D3(BJ)": 0.54, "rev-vdW-DF2": 0.27, "RPBE": -0.29, "ωB97M-V": 0.39}, {"member": "CO", "note": "[Mg's share of the crystal] + 2 HCl + CO → MgCl₂(CO) + H₂O.", "r²SCAN+rVV10": 1.03, "HSE06-D3(BJ)": 1.19, "rev-vdW-DF2": 0.88, "RPBE": 0.27, "ωB97M-V": 1.07}, {"member": "DME", "note": "[Mg's share of the crystal] + 2 HCl + DME → MgCl₂(DME) + H₂O.", "r²SCAN+rVV10": -0.39, "HSE06-D3(BJ)": -0.16, "rev-vdW-DF2": -0.39, "RPBE": -0.64, "ωB97M-V": -0.41}, {"member": "NH₃", "note": "[Mg's share of the crystal] + 2 HCl + NH₃ → MgCl₂(NH₃) + H₂O.", "r²SCAN+rVV10": 0.19, "HSE06-D3(BJ)": 0.35, "rev-vdW-DF2": 0.1, "RPBE": -0.46, "ωB97M-V": 0.2}, {"member": "NMe₃", "note": "[Mg's share of the crystal] + 2 HCl + NMe₃ → MgCl₂(NMe₃) + H₂O.", "r²SCAN+rVV10": 0.1, "HSE06-D3(BJ)": 0.26, "rev-vdW-DF2": 0.02, "RPBE": -0.39, "ωB97M-V": 0.07}, {"member": "N₂H₄", "note": "[Mg's share of the crystal] + 2 HCl + N₂H₄ → MgCl₂(N₂H₄) + H₂O.", "r²SCAN+rVV10": 0.11, "HSE06-D3(BJ)": 0.29, "rev-vdW-DF2": 0.03, "RPBE": -0.48, "ωB97M-V": 0.13}, {"member": "PEt₃", "note": "[Mg's share of the crystal] + 2 HCl + PEt₃ → MgCl₂(PEt₃) + H₂O.", "r²SCAN+rVV10": 0.21, "HSE06-D3(BJ)": 0.29, "rev-vdW-DF2": 0.13, "RPBE": -0.36, "ωB97M-V": 0.26}, {"member": "PMe₃", "note": "[Mg's share of the crystal] + 2 HCl + PMe₃ → MgCl₂(PMe₃) + H₂O.", "r²SCAN+rVV10": 0.32, "HSE06-D3(BJ)": 0.42, "rev-vdW-DF2": 0.24, "RPBE": -0.3, "ωB97M-V": 0.37}, {"member": "THF", "note": "[Mg's share of the crystal] + 2 HCl + THF → MgCl₂(THF) + H₂O.", "r²SCAN+rVV10": 0.16, "HSE06-D3(BJ)": 0.33, "rev-vdW-DF2": 0.07, "RPBE": -0.37, "ωB97M-V": 0.13}, {"member": "TMEDA", "note": "[Mg's share of the crystal] + 2 HCl + TMEDA → MgCl₂(TMEDA) + H₂O.", "r²SCAN+rVV10": -0.89, "HSE06-D3(BJ)": -0.73, "rev-vdW-DF2": -0.88, "RPBE": -1.08, "ωB97M-V": -0.93}, {"member": "en", "note": "[Mg's share of the crystal] + 2 HCl + en → MgCl₂(en) + H₂O.", "r²SCAN+rVV10": -0.81, "HSE06-D3(BJ)": -0.63, "rev-vdW-DF2": -0.81, "RPBE": -1.18, "ωB97M-V": -0.8}], "agreement": {"margin": 0.03, "all methods but RPBE": {"on_each_member's_sign": {"agree": 9, "disagree": 0, "too_close_to_tell": 2}, "on_each_pair's_order": {"agree": 47, "disagree": 2, "too_close_to_tell": 6}}, "all methods": {"on_each_member's_sign": {"agree": 4, "disagree": 7}, "on_each_pair's_order": {"agree": 43, "disagree": 6, "too_close_to_tell": 6}}, "HSE06-D3(BJ) against r²SCAN+rVV10": {"on_each_member's_sign": {"agree": 11, "disagree": 0}, "on_each_pair's_order": {"agree": 49, "disagree": 1, "too_close_to_tell": 5}, "mean_difference": 0.159, "mean_absolute_difference_as_percent_of_the_mean_size": 38.2, "mean_absolute_difference_in_changes_between_members_as_percent_of_their_mean_size": 6.9}, "rev-vdW-DF2 against r²SCAN+rVV10": {"on_each_member's_sign": {"agree": 9, "disagree": 0, "too_close_to_tell": 2}, "on_each_pair's_order": {"agree": 51, "disagree": 0, "too_close_to_tell": 4}, "mean_difference": -0.0673, "mean_absolute_difference_as_percent_of_the_mean_size": 16.6, "mean_absolute_difference_in_changes_between_members_as_percent_of_their_mean_size": 8.9}, "ωB97M-V against r²SCAN+rVV10": {"on_each_member's_sign": {"agree": 11, "disagree": 0}, "on_each_pair's_order": {"agree": 50, "disagree": 0, "too_close_to_tell": 5}, "mean_difference": 0.00727, "mean_absolute_difference_as_percent_of_the_mean_size": 7.0, "mean_absolute_difference_in_changes_between_members_as_percent_of_their_mean_size": 6.4}, "RPBE against r²SCAN+rVV10": {"on_each_member's_sign": {"agree": 4, "disagree": 7}, "on_each_pair's_order": {"agree": 45, "disagree": 2, "too_close_to_tell": 8}, "mean_difference": -0.516, "mean_absolute_difference_as_percent_of_the_mean_size": 124.0, "mean_absolute_difference_in_changes_between_members_as_percent_of_their_mean_size": 33.7}}}]}